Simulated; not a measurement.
{"formula": "YMnRuC2", "space_group": "I-4m2", "property": "orbital make-up of the electronic states", "method": {"name": "r²SCAN, with Löwdin's projections of the states", "program": "our DFT code", "known_error": "In our tests on 61 crystals, our DFT code and VASP agreed within 0.05 eV on a centre and 1 point on a share nine times in ten, but another choice of orbitals often changes a share by 10 to 60% of itself, and typically moves a centre by 0.1 eV, or by 0.3 for an early metal's d and 0.7 for a metal's p."}, "notes": ["Our DFT code projects the states on free atoms' orbitals, made orthogonal by Löwdin's method, and our own script averages over energy, so counts and shares are approximate.", "A shell's centre is the mean energy of the middle 80% of its filled states, over all its element's atoms, and its marks are the means around their 10% and 90% points. Its count includes its share of the bonds, so a formally empty shell has one too.", "Energies are from the Fermi level, and states are counted down to −12 eV, or −17 for Y 4d and C 2p. A shell may have gaps between its marks, so its centre is a mean and needn't be a level. Weight in a distant band can pull a mark far out, and the centre too.", "Densities of states are of both spins, and are converged to about 5%, except beside narrow peaks and in dips. Those at the Fermi level are averaged over about 0.1 eV, so beside a steep edge they take in its tail.", "The rest of the states lies in shells that aren't named, such as most elements' outer s, or in no orbital, as between the atoms. Most metals' empty p shells aren't projected on, so their neighbours' counts and shares take in part of that weight.", "The d shell of Y is wide enough to take in part of the neighbours' states, so its weight in the filled states and at the Fermi level can be too high.", "The remaining notes are on the crystal's structure and ground state.", "r²SCAN can give a metal moments that are too large, or that the real one lacks, and can choose the wrong order."], "caution": "The crystal's structure or ground state is in some doubt; see the notes after the results.", "values": {"filled_shells": {"Y 4d": {"electrons_per_atom": 2.0, "centre_eV": -3.4, "lower_mark_eV": null, "upper_mark_eV": -0.7}, "Mn 3d": {"electrons_per_atom": 5.6, "centre_eV": -3.13, "lower_mark_eV": -5.8, "upper_mark_eV": -1.1}, "Ru 4d": {"electrons_per_atom": 6.8, "centre_eV": -3.96, "lower_mark_eV": -6.5, "upper_mark_eV": -1.2}, "C 2p": {"electrons_per_atom": 3.3, "centre_eV": -4.59, "lower_mark_eV": -6.5, "upper_mark_eV": -1.7}}, "states_at_the_fermi_level_per_eV_per_atom": 0.41, "mean_states_per_eV_per_atom_in_ranges_from_the_fermi_level": {"−1.5 to 0 eV": 0.44, "−0.3 to 0 eV": 0.27, "0 to 0.3 eV": 0.56, "0 to 1.5 eV": 0.65}, "shares_at_the_fermi_level_percent": {"Mn 3d": 29, "Y 4d": 24, "Ru 4d": 20, "C 2p": 20, "the rest": 7}, "states_at_the_fermi_level_per_eV_per_atom_of_its_element": {"Y 4d": 0.49, "Mn 3d": 0.58, "Ru 4d": 0.41, "C 2p": 0.2}}, "structure": {"cell": {"a": 3.529, "c": 10.253}, "sites": [["Y", "2a", 0, 0, 0], ["Mn", "2c", 0, 0.5, 0.25], ["Ru", "2d", 0, 0.5, 0.75], ["C", "4e", 0, 0, 0.3559]], "relaxed_in": "r²SCAN", "starting_structure": "a guess, made by putting other elements into a known structure and scaling its cell"}, "ground_state": {"method": "r²SCAN", "program": "our DFT code", "energy_above_hull_meV_per_atom": 256, "magnetic_order": "ferromagnetic", "kind_of_order_is_decided_in_this_method": false}, "notes_on_the_results": {"notes": ["Part of Y 4d lies far down, among the s bands, which pull its lower mark down to −9.5 eV, so that isn't given as a value.", "Within 1.5 eV of the Fermi level the density of states, per eV and atom and averaged over about 0.1 eV, is highest (1.03) at +1.35 eV. Within 1.5 eV of the Fermi level it is lowest (0.22) at −0.25 eV.", "The remaining notes are on the crystal's structure and ground state.", "The magnetic order is undecided, since the lowest states are too close to rank with confidence."]}, "run_times": {"this_property": ["Our DFT code, r²SCAN single point with density of states (5 atoms, 11×11×11 k-mesh, 20×20×20 k-mesh for the density of states, spin-polarised): 39 s on 16 vCPUs (AMD EPYC)."]}}